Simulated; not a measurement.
{"material": "amorphous Si₅₈Y₄₂ oxynitride with 27% N", "family": "silicate, aluminate and oxynitride glasses", "design": {"Al": 0, "Mg": 0, "Sr": 0, "La": 0, "Y": 42, "Sc": 0, "Ta": 0, "Ti": 0, "nitrogen": 27}, "nominal_atomic_percent": {"Si": 22.51, "Y": 16.3, "O": 44.67, "N": 16.52}, "method": "One small cell of this glass, which a learned potential quenched from the melt. r²SCAN in the DFT code relaxed the atoms without spin, in a cell whose volume the potential had set, and HSE06 was run on the result. A gap lies between a cell's highest filled and lowest empty levels at Γ, so tail and defect states count. The formation energy is from the elements' crystals and O₂ and N₂ molecules, with no correction. The quench is many orders of magnitude faster than any real melt's, and the glass has no hydrogen or pores, so a deposited film may be denser or lighter. This composition may crystallise, unmix or lose nitrogen when it is really melted.", "check_against_measurements": "None of these values has been checked against measurements.", "atoms_in_the_cell": {"N": 13, "O": 36, "Si": 18, "Y": 13}, "shows_crystalline_order": false, "formation_energy_ev_per_atom": -2.746, "r2scan_gap_ev": 3.498, "hse06_gap_ev": 4.382, "relaxation": {"converged": true, "steps": 6, "energy_change_ev": -0.149, "largest_force_left_ev_per_angstrom": 0.046}, "structure_from_the_learned_potential": {"cubic_cell_side_angstrom": 10.147, "positions_angstrom": {"N": [[2.831, 0.226, 8.309], [0.236, 6.865, 1.112], [0.364, 9.81, 1.723], [1.891, 7.226, 4.693], [0.058, 0.291, 8.81], [7.614, 0.951, 7.554], [8.09, 8.295, 1.599], [8.222, 5.26, 10.073], [6.775, 4.412, 4.571], [4.575, 0.875, 0.467], [6.023, 3.473, 0.286], [5.493, 6.956, 4.059], [0.858, 4.28, 0.253]], "O": [[2.7, 10.052, 2.911], [0.952, 1.023, 6.513], [1.671, 2.678, 8.335], [6.025, 6.055, 8.98], [2.925, 4.874, 8.326], [8.584, 2.25, 5.336], [9.603, 6.003, 5.668], [2.256, 7.701, 7.75], [4.577, 5.4, 6.125], [8.09, 0.479, 0.239], [6.019, 2.261, 5.913], [1.783, 3.382, 5.475], [5.972, 6.058, 1.353], [1.642, 2.174, 1.817], [3.248, 1.136, 5.509], [9.365, 3.131, 2.214], [6.691, 6.882, 6.153], [3.353, 3.311, 0.164], [8.2, 0.564, 2.81], [0.816, 1.194, 4.059], [10.116, 8.666, 5.954], [9.73, 7.843, 3.607], [5.152, 8.441, 1.859], [4.228, 3.489, 4.436], [6.661, 9.476, 5.028], [4.95, 8.914, 8.932], [2.75, 8.704, 0.317], [3.51, 6.352, 2.367], [6.039, 2.091, 3.161], [7.864, 3.861, 7.281], [0.033, 6.255, 8.682], [1.119, 4.513, 3.047], [8.497, 5.736, 2.843], [4.587, 8.519, 6.188], [8.146, 8.648, 8.663], [4.817, 2.297, 8.29]], "Si": [[0.742, 3.549, 1.803], [6.565, 5.056, 0.105], [8.547, 0.114, 8.723], [5.919, 5.687, 5.164], [9.069, 7.087, 2.238], [1.338, 0.747, 2.514], [0.233, 7.305, 5.057], [1.367, 1.067, 8.156], [7.616, 2.411, 6.663], [5.885, 8.107, 5.274], [9.875, 5.608, 0.03], [3.705, 9.806, 9.681], [5.039, 6.906, 2.41], [1.748, 1.787, 5.3], [4.719, 2.479, 9.936], [2.165, 3.87, 9.372], [8.829, 9.793, 1.61], [5.785, 3.071, 4.427]], "Y": [[3.725, 3.372, 6.752], [2.78, 5.204, 4.177], [4.807, 0.303, 2.633], [2.316, 9.046, 6.121], [8.265, 5.919, 7.676], [0.832, 8.293, 9.266], [7.54, 2.347, 1.495], [8.821, 0.108, 4.934], [4.108, 6.742, 7.911], [9.113, 4.283, 4.275], [6.614, 8.029, 0.029], [1.854, 7.946, 2.338], [5.335, 0.383, 7.21]]}}, "structure_relaxed_by_dft": {"cubic_cell_side_angstrom": 10.147, "positions_angstrom": {"N": [[2.821, 0.219, 8.304], [0.237, 6.852, 1.137], [0.366, 9.816, 1.697], [1.895, 7.222, 4.669], [0.058, 0.297, 8.822], [7.576, 0.976, 7.604], [8.095, 8.291, 1.606], [8.218, 5.325, 10.051], [6.762, 4.399, 4.547], [4.571, 0.886, 0.431], [6.047, 3.456, 0.269], [5.538, 6.961, 4.046], [0.84, 4.27, 0.252]], "O": [[2.704, 10.051, 2.895], [0.957, 1.008, 6.516], [1.687, 2.687, 8.321], [6.009, 6.039, 8.975], [2.914, 4.884, 8.327], [8.572, 2.23, 5.353], [9.597, 6.012, 5.638], [2.261, 7.703, 7.774], [4.564, 5.406, 6.089], [8.094, 0.476, 0.259], [6.01, 2.267, 5.918], [1.789, 3.362, 5.47], [5.974, 6.067, 1.338], [1.648, 2.182, 1.845], [3.277, 1.137, 5.551], [9.356, 3.127, 2.209], [6.678, 6.855, 6.167], [3.352, 3.319, 0.161], [8.206, 0.553, 2.828], [0.851, 1.139, 4.08], [10.13, 8.654, 5.964], [9.725, 7.877, 3.616], [5.161, 8.443, 1.861], [4.218, 3.473, 4.417], [6.691, 9.461, 5.108], [4.949, 8.914, 8.907], [2.781, 8.715, 0.338], [3.54, 6.342, 2.382], [6.03, 2.063, 3.167], [7.837, 3.876, 7.263], [0.053, 6.267, 8.693], [1.085, 4.525, 3.046], [8.484, 5.75, 2.853], [4.575, 8.5, 6.18], [8.188, 8.653, 8.682], [4.786, 2.315, 8.279]], "Si": [[0.733, 3.542, 1.808], [6.564, 5.054, 0.09], [8.541, 0.13, 8.738], [5.93, 5.681, 5.15], [9.072, 7.094, 2.259], [1.339, 0.738, 2.508], [0.241, 7.312, 5.042], [1.362, 1.075, 8.156], [7.605, 2.41, 6.673], [5.896, 8.093, 5.287], [9.887, 5.63, 0.032], [3.699, 9.792, 9.654], [5.058, 6.912, 2.402], [1.771, 1.766, 5.312], [4.72, 2.499, 9.923], [2.154, 3.875, 9.373], [8.826, 9.787, 1.625], [5.771, 3.055, 4.419]], "Y": [[3.71, 3.399, 6.749], [2.767, 5.192, 4.153], [4.776, 0.318, 2.556], [2.277, 9.026, 6.153], [8.288, 5.926, 7.694], [0.826, 8.324, 9.314], [7.542, 2.33, 1.502], [8.847, 0.091, 4.933], [4.114, 6.757, 7.893], [9.104, 4.307, 4.271], [6.643, 8.014, 0.018], [1.863, 7.934, 2.339], [5.271, 0.395, 7.164]]}}, "run_times": ["a learned potential's quench at 7 K/ps in LAMMPS, 4 melts to a run, 4 runs (402 atoms): 5,299 to 5,723 s each on 4 vCPUs (AMD EPYC).", "a learned potential's quench of 6 small cells in LAMMPS (80 atoms): 223 s on 4 vCPUs (AMD EPYC).", "r²SCAN relaxation, 6 runs (77 to 80 atoms): 26 to 61 s each on 16 vCPUs (AMD EPYC, Intel Xeon).", "r²SCAN single point, 6 runs (77 to 80 atoms): 7 to 11 s each on 16 vCPUs (AMD EPYC).", "HSE06 single point, 6 runs (77 to 80 atoms): 17 to 24 s each on 16 vCPUs (AMD EPYC, Intel Xeon)."]}